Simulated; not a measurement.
{"formula": "Sc4InS2", "space_group": "Cmcm", "property": "orbital make-up of the electronic states", "method": {"name": "r²SCAN, with Löwdin's projections of the states", "program": "our DFT code", "known_error": "In our tests on 61 crystals, our DFT code and VASP agreed within 0.05 eV on a centre and 1 point on a share nine times in ten, but another choice of orbitals often changes a share by 10 to 60% of itself, and typically moves a centre by 0.1 eV, or by 0.3 for an early metal's d and 0.7 for a metal's p."}, "notes": ["Our DFT code projects the states on free atoms' orbitals, made orthogonal by Löwdin's method, and our own script averages over energy, so counts and shares are approximate.", "A shell's centre is the mean energy of the middle 80% of its filled states, over all its element's atoms, and its marks are the means around their 10% and 90% points. Its count includes its share of the bonds, so a formally empty shell has one too.", "Energies are from the Fermi level, and states are counted down to −17 eV. A shell may have gaps between its marks, so its centre is a mean and needn't be a level. Weight in a distant band can pull a mark far out, and the centre too.", "Densities of states are of both spins, and are converged to about 5%, except beside narrow peaks and in dips. Those at the Fermi level are averaged over about 0.1 eV, so beside a steep edge they take in its tail.", "The rest of the states lies in shells that aren't named, such as most elements' outer s, or in no orbital, as between the atoms. Most metals' empty p shells aren't projected on, so their neighbours' counts and shares take in part of that weight.", "The d shell of Sc is wide enough to take in part of the neighbours' states, so its weight in the filled states and at the Fermi level can be too high.", "These states are calculated without spin–orbit coupling, which would split In 5p."], "structure": {"cell": {"a": 3.689, "b": 12.37, "c": 12.638}, "sites": [["Sc", "4a", 0, 0, 0], ["Sc", "4c", 0, 0.4189, 0.25], ["Sc", "8f", 0, 0.2631, 0.6165], ["In", "4c", 0, 0.1044, 0.25], ["S", "8f", 0, 0.3659, 0.0563]], "relaxed_in": "r²SCAN", "starting_structure": "a guess, made by putting other elements into another crystal's structure, and relaxing or resizing it with learned potentials"}, "values": {"filled_shells": {"Sc 3d": {"electrons_per_atom": 1.9, "centre_eV": -2.21, "lower_mark_eV": -7.3, "upper_mark_eV": -0.2}, "In 5s": {"electrons_per_atom": 1.3, "centre_eV": -5.69, "lower_mark_eV": -7.1, "upper_mark_eV": -4.3}, "In 5p": {"electrons_per_atom": 2.8, "centre_eV": -1.69, "lower_mark_eV": -4.3, "upper_mark_eV": -0.9}, "S 3p": {"electrons_per_atom": 4.7, "centre_eV": -5.44, "lower_mark_eV": -6.5, "upper_mark_eV": -4.6}}, "states_at_the_fermi_level_per_eV_per_atom": 0.65, "mean_states_per_eV_per_atom_in_ranges_from_the_fermi_level": {"−1.5 to 0 eV": 0.6, "−0.3 to 0 eV": 0.67, "0 to 0.3 eV": 0.59, "0 to 1.5 eV": 0.74}, "shares_at_the_fermi_level_percent": {"Sc 3d": 85, "In 5p": 5, "S 3p": 2, "the rest": 8}, "states_at_the_fermi_level_per_eV_per_atom_of_its_element": {"Sc 3d": 0.97, "In 5s": 0.009, "In 5p": 0.22, "S 3p": 0.043}}, "ground_state": {"method": "r²SCAN", "program": "our DFT code", "energy_above_hull_meV_per_atom": 6, "magnetic_order": "none"}, "notes_on_the_results": {"notes": ["Within 1.5 eV of the Fermi level the density of states, per eV and atom and averaged over about 0.1 eV, is highest (1.07) at +1.30 eV. Within 1.5 eV of the Fermi level it is lowest (0.31) at −1.05 eV."]}, "run_times": {"this_property": ["Our DFT code, r²SCAN single point with density of states (14 atoms, 300 k-points, 2,166-point k-mesh for the density of states): 54 s on 16 vCPUs (AMD EPYC)."]}}